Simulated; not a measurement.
{"formula": "Co2AuS4", "space_group": "Fd-3m", "property": "orbital make-up of the electronic states", "method": {"name": "r²SCAN, with Löwdin's projections of the states", "program": "our DFT code", "known_error": "In our tests on 61 crystals, our DFT code and VASP agreed within 0.05 eV on a centre and 1 point on a share nine times in ten, but another choice of orbitals often changes a share by 10 to 60% of itself, and typically moves a centre by 0.1 eV, or by 0.3 for an early metal's d and 0.7 for a metal's p."}, "notes": ["Our DFT code projects the states on free atoms' orbitals, made orthogonal by Löwdin's method, and our own script averages over energy, so counts and shares are approximate.", "A shell's centre is the mean energy of the middle 80% of its filled states, over all its element's atoms, and its marks are the means around their 10% and 90% points. Its count includes its share of the bonds, so a formally empty shell has one too.", "Energies are from the Fermi level, and states are counted down to −12 eV, or −17 for S 3p. A shell may have gaps between its marks, so its centre is a mean and needn't be a level. Weight in a distant band can pull a mark far out, and the centre too.", "Densities of states are of both spins, and are converged to about 5%, except beside narrow peaks and in dips. Those at the Fermi level are averaged over about 0.1 eV, so beside a steep edge they take in its tail.", "The rest of the states lies in shells that aren't named, such as most elements' outer s, or in no orbital, as between the atoms. Most metals' empty p shells aren't projected on, so their neighbours' counts and shares take in part of that weight.", "These states are calculated without spin–orbit coupling, which would split Au 5d."], "structure": {"origin_choice": 2, "cell": {"a": 9.663}, "sites": [["Co", "16c", 0, 0, 0], ["Au", "8b", 0.375, 0.375, 0.375], ["S", "32e", 0.2323, 0.2323, 0.2323]], "relaxed_in": "r²SCAN", "starting_structure": "a guess, made by putting other elements into another crystal's structure, and relaxing or resizing it with learned potentials"}, "values": {"filled_shells": {"Co 3d": {"electrons_per_atom": 7.7, "centre_eV": -1.88, "lower_mark_eV": -4.5, "upper_mark_eV": -0.7}, "Au 5d": {"electrons_per_atom": 9.4, "centre_eV": -4.33, "lower_mark_eV": -6.2, "upper_mark_eV": -1.9}, "S 3p": {"electrons_per_atom": 4.5, "centre_eV": -4.19, "lower_mark_eV": -6.8, "upper_mark_eV": -1.1}}, "states_at_the_fermi_level_per_eV_per_atom": 0.46, "mean_states_per_eV_per_atom_in_ranges_from_the_fermi_level": {"−1.5 to 0 eV": 1.11, "−0.3 to 0 eV": 0.56, "0 to 0.3 eV": 0.34, "0 to 1.5 eV": 0.26}, "shares_at_the_fermi_level_percent": {"S 3p": 51, "Co 3d": 32, "Au 5d": 11, "the rest": 5}, "states_at_the_fermi_level_per_eV_per_atom_of_its_element": {"Co 3d": 0.52, "Au 5d": 0.37, "S 3p": 0.42}}, "ground_state": {"method": "r²SCAN", "program": "our DFT code", "energy_above_hull_meV_per_atom": 66, "magnetic_order": "none"}, "notes_on_the_results": {"notes": ["Within 1.5 eV of the Fermi level the density of states, per eV and atom and averaged over about 0.1 eV, is highest (2.55) at −1.30 eV. It stays above half of that from −1.48 to −0.93 eV. Unaveraged, it is under 0.002, as in a gap or a very light band, from about +0.58 to +0.88 eV."]}, "run_times": {"this_property": ["Our DFT code, r²SCAN single point with density of states (14 atoms, 7×7×7 k-mesh, 12×12×12 k-mesh for the density of states): 11 s on 16 vCPUs (AMD EPYC)."]}}